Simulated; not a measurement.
{"property": "how strain changes a point defect's energies", "host": "bixbyite In2O3", "formula": "In2O3", "defect": "Ge on a site of In paired with Zn on a site of In", "symbol": "Ge_In–Zn_In", "method": "Plane-wave PAW DFT, in a supercell of 160 sites with one k-point away from Γ, Gaussian smearing of 0.01 eV and no symmetry, at 0 K and without vibrations, dispersion or spin–orbit coupling. Each charge starts from its own lowest site, structure and spin, which a search of many sites, rebonded shapes and random moves had found in r²SCAN and HSE06, without strain and with an older build. HSE06 relaxed the atoms to 0.005 eV/Å without strain, and to 0.01 at each strain of the series. DD-r²SCAN and r²SCAN each moved the atoms again, without strain. Each method has its own lattice and elastic constants, and its cutoff's middle is 510 eV in HSE06, 570 eV in DD-r²SCAN and 570 eV in r²SCAN. DD-r²SCAN is a dielectric-dependent global hybrid on r²SCAN, whose 23.2% of exact exchange is the inverse of r²SCAN's optical permittivity. Each relaxed cell was searched for lower electronic states. A strained one starts from the unstrained structure and magnetic order, so another form may come lower under strain. Dipoles come from the stress less the perfect supercell's, averaged over the defect's own symmetry.", "known_error": "Against measurements, and as a share of their mean size, HSE06 missed the volumes of 12 dopants in Si, Ge, GaAs and diamond by 20% on average, the pressure shifts of 16 levels in Si, Ge, GaAs and InP by 19%, and the traceless dipoles of 6 defects in Si and diamond by 26%, with every clear sign right. Most of those levels' shifts are largely the band's own. No other host was checked, and so no oxide or nitride.", "definitions": "Strain and stress are positive in tension. The conventional cell's a lies along x and its b in the plane of x and y, and tensors are listed as xx, yy, zz, yz, xz and xy. The elastic dipole is minus the formation energy's slope in the strain, with the atoms' chemical potentials fixed. The relaxation volume is that energy's slope in the pressure, where 1 Å³ is 6.24 meV/GPa. It's the crystal's change of volume at a fixed number of sites. An atom's listed neighbours are only its nearest, and may leave out bonds that are over about a tenth longer. Under biaxial strain the crystal is a film on the named plane with a free face, and under uniaxial stress a bar along the named direction with free sides, both by linear elasticity. Slopes are for the printed orientation under each equivalent plane or direction. The series takes at each sign the one that lowers the energy most, as if the defect could turn. The values hold only for the printed form and its copies under the host's symmetry. Any form on an unlike site or along an unlike bond wasn't strained, though it can lie close in energy and have slopes of the other sign.", "notes": ["By the search it can also take the charge +1, at which it wasn't strained."], "host_crystal": {"space_group": "Ia-3", "a_b_c_Å": {"HSE06": [10.139, 10.139, 10.139], "DD-r²SCAN": [10.079, 10.079, 10.079], "r²SCAN": [10.157, 10.157, 10.157]}, "volume_per_atom_Å3": {"HSE06": 13.03, "DD-r²SCAN": 12.8, "r²SCAN": 13.1}, "bulk_modulus_GPa": {"HSE06": 171, "DD-r²SCAN": 186, "r²SCAN": 169}, "elastic_constants_in_HSE06_GPa": {"C11": 260, "C12": 127, "C44": 67}, "band_gap_eV": {"HSE06": 2.64, "DD-r²SCAN": 3.67, "r²SCAN": 1.67}, "gap_under_pressure_meV_per_GPa": {"HSE06": 37.1, "DD-r²SCAN": 35.6, "r²SCAN": 33.7}}, "states": [{"charge": 0, "net_spin_μB": 0, "structure_in_HSE06": {"point_group_within_0.1_Å": "1", "in_words": "One Zn has 4 O at 2.04 to 2.14 Å and 1 O at 2.39 Å, and lies on a site of In, which in the perfect crystal has 6 neighbours at a mean 2.19 Å. One Ge has 6 O at 1.88 to 1.99 Å, and lies on a site of In, which in the perfect crystal has 6 neighbours at a mean 2.18 Å. The host's other largest moves are O by 0.34 Å.", "nearest_atoms_Å": ["Zn 0.02 -1.12 -1.31", "Ge -0.02 1.12 1.31", "O -1.30 -0.08 0.62", "O 1.25 0.37 0.11", "O -0.80 2.41 0.06", "O 0.78 -0.11 2.63", "O 1.24 2.42 2.14", "O -1.29 1.96 2.60", "O 0.93 -2.52 -0.14", "O -0.97 -2.61 -2.33", "O 1.34 -0.28 -2.71", "O -1.39 0.13 -2.32"]}, "Bader_charges_and_volumes_in_HSE06": "Zn +1.37 e and 10.2 Å³; Ge +2.52 e and 6.6 Å³; the perfect host's In +1.97 e and 12.1 Å³; the perfect host's O -1.32 e and 13.6 Å³", "elastic_dipole_eV": {"HSE06": [-15.9, -14.4, -14.5, 0.3, -2.1, 1.7], "DD-r²SCAN": [-17.4, -15.9, -16.0, 0.3, -2.2, 1.7], "r²SCAN": [-16.2, -14.8, -15.0, 0.3, -2.1, 1.6]}, "relaxation_volume_Å3": {"HSE06": -14.0, "DD-r²SCAN": -14.2, "r²SCAN": -14.5}, "slopes_of_the_formation_energy": {"meV_per_%_of_biaxial_strain": {"(0 0 1)": {"HSE06": 162, "DD-r²SCAN": 171, "r²SCAN": 161}, "(0 1 0)": {"HSE06": 164, "DD-r²SCAN": 174, "r²SCAN": 164}, "(1 0 0)": {"HSE06": 134, "DD-r²SCAN": 143, "r²SCAN": 136}}, "meV_per_%_of_strain_under_uniaxial_stress": {"[1 1 0]": {"HSE06": 32, "DD-r²SCAN": 36, "r²SCAN": 33}, "[1 -1 0]": {"HSE06": 78, "DD-r²SCAN": 81, "r²SCAN": 76}, "[1 0 -1]": {"HSE06": 27, "DD-r²SCAN": 31, "r²SCAN": 29}, "[1 0 1]": {"HSE06": 84, "DD-r²SCAN": 89, "r²SCAN": 83}, "[0 1 -1]": {"HSE06": 49, "DD-r²SCAN": 54, "r²SCAN": 50}, "[0 1 1]": {"HSE06": 42, "DD-r²SCAN": 45, "r²SCAN": 43}}}}], "agreement_of_the_methods": "Each of the defect's volumes and slopes has 3 methods. Of the 10 that aren't close to zero, they agree on every sign, and their range is a median 7% of the largest size.", "series_in_HSE06": {"hydrostatic_pressure": {"volume_change_%": [-1.5, 0.0, 1.5], "pressure_GPa": [2.66, 0.0, -2.47], "band_gap_eV": [2.734, 2.637, 2.543], "charge_0": {"change_in_formation_energy_meV": [-233, 0, 216], "mean_distance_from_Zn_to_its_4_nearest_O_Å": [2.079, 2.085, 2.09], "mean_distance_from_Ge_to_its_6_nearest_O_Å": [1.941, 1.949, 1.957]}}, "biaxial_strain_on_(0 0 1)_unless_another_is_named": {"strain_%": [-2.0, -1.0, 0.0, 1.0, 2.0], "stress_GPa": [-5.54, -2.7, 0.0, 2.56, 4.99], "volume_change_per_unit_strain": 1.02, "band_gap_eV": [2.72, 2.685, 2.637, 2.558, 2.467], "charge_0": {"plane": ["(0 1 0)", "(0 1 0)", null, "(1 0 0)", "(1 0 0)"], "change_in_formation_energy_meV": [-337, -166, 0, 128, 243], "mean_distance_from_Zn_to_its_4_nearest_O_Å": [2.073, 2.079, 2.085, 2.082, 2.078], "mean_distance_from_Ge_to_its_6_nearest_O_Å": [1.938, 1.943, 1.949, 1.954, 1.959]}}, "uniaxial_stress_along_[1 1 0]_unless_another_is_named": {"strain_%": [-1.0, 0.0, 1.0], "stress_GPa": [-1.81, 0.0, 1.74], "volume_change_per_unit_strain": 0.35, "band_gap_eV": [2.654, 2.637, 2.612], "charge_0": {"direction": ["[1 0 1]", null, "[1 0 -1]"], "change_in_formation_energy_meV": [-86, 0, 25], "mean_distance_from_Zn_to_its_4_nearest_O_Å": [2.082, 2.085, 2.085], "mean_distance_from_Ge_to_its_6_nearest_O_Å": [1.947, 1.949, 1.951]}}}, "run_times": ["HSE06 relaxation and search for lower states of the perfect supercell, in the DFT code (160 atoms): 33 s on one H200.", "HSE06 relaxation and search for lower states, in the DFT code (160 atoms): 38 s on one H100.", "HSE06 relaxations and searches for lower states under strain of the perfect supercell, in the DFT code (160 atoms): 53 s on one H100.", "HSE06 relaxations and searches for lower states under strain of the perfect supercell, in the DFT code, 4 runs (160 atoms): 63 to 111 s each on one H200.", "HSE06 relaxations and searches for lower states under strain, in the DFT code (160 atoms): 221 s on one H100.", "DD-r²SCAN relaxation and search for lower states of the perfect supercell, in the DFT code (160 atoms): 50 s on one H100.", "DD-r²SCAN relaxation and search for lower states, in the DFT code (160 atoms): 46 s on one H100.", "r²SCAN relaxation and search for lower states of the perfect supercell, in the DFT code (160 atoms): 91 s on 16 vCPUs (AMD EPYC).", "r²SCAN relaxation and search for lower states, in the DFT code (160 atoms): 190 s on 16 vCPUs (Intel Xeon Platinum 8488C)."]}